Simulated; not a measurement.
{"property": "local vibrational modes of a defect", "host": "cubic BN", "formula": "BN", "defect": "C on a site of N paired with O on a site of N", "symbol": "C_N–O_N", "charge": "0", "space_group_of_the_host": "F-43m", "series": ["Local modes of C on a site of N paired with another defect, in cubic BN", "Local modes of C_N–O_N in cubic BN, by charge", "Local modes of C_N–O_N(0) across hosts"], "method": "Every value is calculated by DFT, and not measured, in the plane-wave PAW program VASP 6.6.1, and is in the meta-GGA r²SCAN unless it's under another method's name. The cell has 96 sites, on the lattice of r²SCAN in our DFT code, with one mean-value k-point, a cutoff of 500 eV and the PAW files B_GW, C_GW_new, N_GW_new and O_GW_new. Each run began with a rough one in PBEsol. The form and spin that it starts from were the lowest at this charge in HSE06, in a search of many sites, shapes and spins in our DFT code, on an earlier build, in which this charge is stable for some Fermi levels. That leaves out states whose carrier spreads into the host's bands. Such a search misses a lower form in about 4% of cases. r²SCAN relaxed that start, and moved each light atom (C#2 and O#1) by ±0.02 Å along three axes. The other force constants began as the perfect supercell's in r²SCAN, with guessed springs for new bonds. Those that a local mode needs were then calculated, by further moves along it, until at least 95% of it lay along calculated moves. That analysis is by our own code. To compare methods, the screened hybrid HSE06 and the GGAs PBEsol and RPBE were each set to relax the defect in that cell, and to move one light atom there along its stiffest axis. All keep that one lattice. Each method's own would change its values. There is no dispersion term, spin–orbit coupling, temperature or zero-point expansion of the lattice.", "lab_check": "For modes of heavier atoms, r²SCAN passed a check against 45 measured lines in semiconductors, with none in an oxide. It found no mode for one. Its harmonic values of the rest were 2.0% off on average and 9% at worst, and its changes between defects in one host were 8% off, with the right sign in 269 of the 270 that were over 3%. HSE06 was about 2% off, and PBEsol and RPBE 3 to 4% too low. Over both H and heavier atoms, 45 isotope shifts were 4.6% off. Most of the measured lines were read in abstracts, reviews and tables, and no mode in a gap of the host's bands was among them.", "known_error": "In 95 defects in oxides, nitrides and other crystals with wide gaps, a cell of about twice this size changed local modes by 0.5% on average and 2.6% at most, but for one that relaxed otherwise. A 2×2×2 k-mesh changed those of about 120 defects by 0.2% on average and 3% at most. Harder PAW files at 950 eV changed 115 defects' modes by 0.5% on average and 7% at most. Moving every atom changed three defects' by at most 0.2%. A mode near a band's edge can count as local in one cell and not in another, and one can be missed if it's weakly localised, above all in a gap, or if it lies mostly on a displaced neighbour. Under 1,000 cm⁻¹ HSE06's values, which come from its forces, are now and then rough. ", "definitions": "A local mode here lies outside the perfect crystal's phonon bands (over 1% above their top, or in a gap and 2.5% clear of them), and has at least 30% of its kinetic energy on the light atoms and their neighbours. The defect's other atoms may have modes of their own, which are given apart, and only where they were calculated and lie over 2% above the bands. The point group is that of the atoms within about 3 Å of the defect, to 0.05 Å. Modes that it makes degenerate are given as one, at their mean, since the cell's shape and its k-points can split them, and can lower the point group too. Wavenumbers are harmonic unless they're called anharmonic, and are for each element's commonest isotope. Whether a mode shows in infrared absorption or Raman scattering isn't calculated. A light atom's force constants and own wavenumbers are with every other atom held, along its three principal axes, and aren't lines of a spectrum. Its quartiles are those of the wavenumbers among which its kinetic energy along that axis is shared once all atoms move. Inside the host's bands these are rough, since they rest mostly on the perfect crystal's force constants, and are no sharp lines. A small v is a vacancy.", "structure_in_r²SCAN": {"shape": "One O lies on a 4-fold site of N, with 4 B at 1.60 to 1.74 Å. One C lies on a 4-fold site of N, with 4 B at 1.52 to 1.56 Å. Those two atoms are 2.60 Å apart.", "point_group": "Cs", "atoms_Å": {"O#1": "0.000 0.000 0.000", "C#2": "1.835 0.015 -1.837", "B#3": "1.007 0.987 -1.013", "B#4": "2.737 -0.876 -0.940", "B#5": "0.938 -0.874 -2.741", "B#6": "2.736 0.919 -2.741", "B#7": "-0.912 0.949 0.909", "B#8": "0.973 -0.934 0.908", "B#9": "-0.909 -0.934 -0.976"}, "largest_force_left_eV/Å": 0.006}, "electrons_in_r²SCAN": {"net_spin_μB": 0, "least_gap_within_one_spin_at_the_k_point_eV": 5.23, "energies_of_other_net_spins_above_it_unrelaxed_eV": {"2 μB": 5.22}}, "top_of_the_host's_phonon_bands_in_r²SCAN": "1312 cm⁻¹, from the force constants of a perfect cell of 216 sites. Those lack the long-range field of the longest longitudinal optical waves, which may lie higher, or in a gap. Without that field a gap among the optical bands can also close, and a mode in it then isn't listed.", "local_modes": "In r²SCAN none was found about C#2 and O#1, whose motion is shared among the host's own modes, or only weakly localised.", "light_atoms_in_r²SCAN": [{"atom": "C#2", "neighbours_Å": {"B#3": 1.52, "B#4": 1.553, "B#5": 1.554, "B#6": 1.563}, "principal_axes": [{"axis": "-0.41 0.86 0.30", "force_constant_eV/Å²": 49.1, "own_wavenumber_cm⁻¹": 1055, "quartiles_cm⁻¹": [700, 1170, 1310]}, {"axis": "-0.69 -0.07 -0.72", "force_constant_eV/Å²": 45.8, "own_wavenumber_cm⁻¹": 1019, "quartiles_cm⁻¹": [700, 1120, 1240]}, {"axis": "0.60 0.50 -0.62", "force_constant_eV/Å²": 42.2, "own_wavenumber_cm⁻¹": 978, "quartiles_cm⁻¹": [700, 1080, 1160]}]}, {"atom": "O#1", "neighbours_Å": {"B#7": 1.599, "B#8": 1.625, "B#9": 1.629, "B#3": 1.736}, "principal_axes": [{"axis": "0.64 -0.63 -0.43", "force_constant_eV/Å²": 24.5, "own_wavenumber_cm⁻¹": 646, "quartiles_cm⁻¹": [580, 610, 660]}, {"axis": "0.62 0.10 0.78", "force_constant_eV/Å²": 23.3, "own_wavenumber_cm⁻¹": 629, "quartiles_cm⁻¹": [520, 580, 660]}, {"axis": "0.45 0.77 -0.45", "force_constant_eV/Å²": 20.3, "own_wavenumber_cm⁻¹": 588, "quartiles_cm⁻¹": [440, 510, 660]}]}], "own_wavenumber_of_C#2_along_its_stiffest_axis": {"by_method_cm⁻¹": {"r²SCAN": 1055, "HSE06": 1055, "PBEsol": 1031, "RPBE": 1041}, "methods'_range_as_%_of_their_mean": 2.4}, "bonds_by_method_Å": {"mean from C#2 to B#3, B#4, B#5 and B#6": {"r²SCAN": 1.547, "HSE06": 1.551, "PBEsol": 1.551, "RPBE": 1.549}, "mean from O#1 to B#7, B#8 and B#9": {"r²SCAN": 1.618, "HSE06": 1.614, "PBEsol": 1.616, "RPBE": 1.618}}, "host_crystal": {"primitive_cell_Å": ["1.8049 -1.8049 0.0000", "-1.8049 0.0000 -1.8049", "1.8049 1.8049 0.0000"], "supercell_matrices": {"96 sites": [[2, -2, 0], [4, 3, 3], [-2, 1, 3]]}}, "run_times": ["r²SCAN relaxation, force constants and local modes, in VASP, in the small cell (96 atoms): 1,572 s on 16 vCPUs (AMD EPYC).", "HSE06 relaxation and displacements, in VASP, in the small cell (96 atoms): 658 s on 16 vCPUs (AMD EPYC).", "PBEsol relaxation and displacements, in VASP, in the small cell (96 atoms): 147 s on 16 vCPUs (AMD EPYC).", "RPBE relaxation and displacements, in VASP, in the small cell (96 atoms): 134 s on 16 vCPUs (AMD EPYC).", "r²SCAN single point at another spin, in VASP, in the small cell (96 atoms): 102 s on 16 vCPUs (AMD EPYC)."]}